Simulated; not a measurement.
{"material": "Pm-3m RuAl(100) on P6₃/mmc BN(0001)", "family": "metals on semiconductors and insulators", "design": {"substrate": "BN", "film": "RuAl", "fit": 1}, "method": "One abrupt interface between two stoichiometric slabs in vacuum, at 0 K, with the film strained to the substrate. Indices are on the axes of each space group's standard setting. Each crystal was relaxed beforehand in r²SCAN+rVV10 in VASP. The learned potential PET-MAD ranked its faces and endings, and with D3 chose the arrangement, and but for magnetic metals and some other magnets set the film's thinning and inner displacements and each slab's far face, which DFT holds as they are. r²SCAN+rVV10 in our DFT code (PAW, 480 eV, dipole correction) relaxed up to 6 Å on each side of the interface, and the same atoms of each slab alone, for up to three pairs of endings. The values are those of the pair with the highest work of separation less the cost of its two cuts, which is the potential's less what the bare slabs gain in DFT. Band edges are those of the unstrained bulk crystals in HSE06, plus any spin–orbit shift from r²SCAN in VASP, lined up by the atoms' potentials in each slab's middle, and followed to the interface along any field there.", "check_against_measurements": {"summary": "The barriers were compared with published measurements on 249 pairs, whatever face was measured and with a pair's two barriers related by its measured gap, and were 0.45 eV off for electrons and 0.53 for holes (root mean square), with the largest misses on wide gaps. Their differences between two substrates under one metal beat predicting none, though for electrons only narrowly without the gaps of over 5 eV, but those between two metals on one substrate didn't: they were 0.44 eV off against 0.38, though 70% of those measured at 0.2 eV or more had the right sign. The works were compared with those of 62 pairs, mostly from liquid drops on ceramics or glass and then raised by 28% (the median by which the solid metals' calculated surface energies exceed their liquids' measured surface tensions), and were 0.76 J/m² too high on average, most of all on nitrides, SiC and diamond, and their differences were worse than predicting none (1.04 against 0.54 J/m²). The dipole is unchecked. Where two metals' barriers were calculated to differ by 0.65 eV or more, the measured difference was typically a third of that, so a ranking of metals is the calculation's, and may not hold in real contacts. The 25 electron barriers that were calculated at 0.6 eV or less, with 1.5 eV or more for holes, were 0.5 eV too low on average. About a fifth of the library was added after this comparison: most of its magnets, ordered alloys and semimetals, every crystal of over 24 atoms, and those with Pr, Nd or a noble gas. Eleven electron barriers with those metals, seven of them Cr's, were then 0.77 eV off, or 0.43 without Cr on BN, which was 2.2 eV too low. Three more were stopped unfinished.", "properties": {"electron barrier": {"bar": "missed, with an error in a change of substrate of 0.63 eV, against a bar of 0.40 and 1.31 for predicting no change", "least_change_taken_as_resolved": "0.65 eV"}, "hole barrier": {"bar": "missed, with an error in a change of substrate of 0.80 eV, against a bar of 0.40 and 1.71 for predicting no change", "least_change_taken_as_resolved": "0.8 eV"}}, "failed": {"a barrier's change between two metals on one substrate": "an error of 0.44 eV, against a bar of 0.40 and 0.38 for predicting no change", "work of separation": "an error in a change of 1.04 J/m², against a bar of 0.45 and 0.54 for predicting no change"}}, "known_limit": "Against measurements of liquid metals on crystals with a gap, this method's works of separation did worse than predicting no change. They are those of ideal, clean faces, and can be many times the measured ones, above all on diamond, SiC and nitrides.", "warnings": ["Nothing tests how far the two crystals would react in time, or whether this interface could be grown. Other faces, endings or oxygen contents can give very different values."], "substrate": {"formula": "BN", "space_group": "P6_3/mmc", "lattice_lengths_A": [2.502, 2.502, 6.471], "face": "(0001)", "cells_in_the_ending": 1, "outer_planes_before_relaxing": "BN, BN at 3.2 Å", "on_the_relaxed_bare_face": "each element's outermost atom lies at a depth of 0.0 Å for B and 0.0 Å for N", "hse06_gap_eV": 5.52, "r2scan_rvv10_gap_without_spin_orbit_coupling_eV": 4.72, "spin_orbit_coupling_included": false, "bare_ionisation_energy_eV": 6.58, "bare_electron_affinity_eV": 1.07}, "film": {"formula": "RuAl", "space_group": "Pm-3m", "lattice_lengths_A": [2.979, 2.979, 2.979], "face": "(100)", "cells_in_the_ending": 1, "outer_planes_before_relaxing": "Ru, Al at 1.5 Å, Ru at 3.0 Å", "on_the_relaxed_bare_face": "each element's outermost atom lies at a depth of 0.0 Å for Ru and 1.4 Å for Al", "note": "The lattice lengths are the unstrained crystal's, and the bare levels the strained film's.", "bare_work_function_eV": 4.41}, "fit": "3 cells of RuAl(100) on 5 of BN(0001), with [011] along [1-100], in 27.1 Å² and 84 atoms; the film is strained by +2.9% and −1.0% in the plane and −0.5% along its normal", "values": {"electron_barrier_eV": 2.76, "hole_barrier_eV": 2.76, "work_of_separation_J_per_m2": 1.23, "shortest_distance_across_A": 2.23, "interface_dipole_eV": 0.59}, "standard_errors": {}, "definitions": {"electron_barrier_eV": "The substrate's conduction edge less the Fermi level.", "hole_barrier_eV": "The Fermi level less the substrate's valence edge.", "work_of_separation_J_per_m2": "The energy to part the interface into two relaxed slabs, with the film still strained.", "shortest_distance_across_A": "The shortest distance between an atom of the substrate and one of the film.", "interface_dipole_eV": "How far joining raises the film's levels against the substrate's, from where a common vacuum level puts them."}, "search": ["the learned potential PET-MAD, with D3's dispersion, relaxed 32 placings of 2 pairs of endings, and has a work of separation of 1.49 J/m² for this one", "BN ends, before relaxing and in one cell of its face, in BN, BN at 3.2 Å", "RuAl ends, before relaxing and in one cell of its face, in Ru, Al at 1.5 Å, Ru at 3.0 Å"], "other_endings": ["in the same DFT with RuAl ending in Al, Ru at 1.5 Å, Al at 3.0 Å, which ranks 0.93 J/m² behind: electron barrier 1.56 eV, hole barrier 3.96 eV, dipole +0.66 eV and work of separation 0.38 J/m², with a bare work function of 3.28 eV for RuAl and Al–N nearest across (its joined cell's furthest atom, of Al, moved 0.23 Å)"], "bonding": "shortest distance across 2.23 Å (Ru–N, the film's atom first); contacts within 1.17 times their covalent radii and 0.7 Å of both atoms' shortest: Ru–N 14.8 per nm² at 2.23–2.43 Å, Ru–B 18.4 per nm² at 2.41–2.62 Å", "structure": {"cell_A": [[0.0, 4.334, 0.0], [-6.256, -2.167, 0.0], [0.0, 0.0, 43.2]], "symbols": "B N B N B N B N B N B N B N B N B N B N B N B N B N B N B N B N B N B N B N B N B N B N B N B N B N B N B N B N B N B N Al Ru Al Ru Al Ru Al Ru Al Ru Al Ru Al Ru Al Ru Al Ru Al Ru Al Ru Al Ru", "substrate_atoms": 60, "positions_from_the_learned_potential_A": [[-4.99, 1.44, 7.18], [-3.74, 0.72, 7.18], [-3.76, 0.71, 10.5], [-5.01, 1.44, 10.5], [-5.0, 1.44, 13.87], [-3.75, 0.72, 13.87], [-3.75, 0.72, 17.11], [-5.0, 1.44, 17.11], [-5.0, 1.44, 20.46], [-3.75, 0.72, 20.47], [-3.78, 0.65, 24.05], [-5.05, 1.37, 23.86], [-2.49, 1.44, 7.18], [-1.23, 0.72, 7.18], [-1.26, 0.71, 10.5], [-2.51, 1.44, 10.5], [-2.5, 1.44, 13.87], [-1.25, 0.72, 13.87], [-1.25, 0.72, 17.11], [-2.5, 1.44, 17.11], [-2.5, 1.44, 20.47], [-1.25, 0.72, 20.45], [-1.24, 0.67, 23.83], [-2.51, 1.37, 23.85], [-3.74, -0.72, 7.18], [-2.49, 2.89, 7.18], [-2.51, 2.88, 10.5], [-3.76, -0.73, 10.5], [-3.75, -0.72, 13.87], [-2.5, 2.89, 13.87], [-2.5, 2.89, 17.11], [-3.75, -0.72, 17.11], [-3.75, -0.73, 20.47], [-2.5, 2.88, 20.47], [-2.51, 2.81, 24.05], [-3.78, -0.8, 23.85], [-6.24, -0.72, 7.18], [-4.99, -1.44, 7.18], [-5.01, -1.45, 10.5], [-0.01, 1.44, 10.5], [0.0, 1.44, 13.87], [-5.0, -1.44, 13.87], [-5.0, -1.44, 17.11], [0.0, 1.44, 17.11], [-6.25, -0.73, 20.46], [-5.0, -1.45, 20.45], [-5.05, -1.5, 23.83], [-0.02, 1.37, 23.49], [-1.23, 3.61, 7.18], [-6.24, 0.72, 7.18], [-0.01, 2.88, 10.5], [-1.26, 3.6, 10.5], [-1.25, 3.61, 13.87], [0.0, 2.89, 13.87], [0.0, 2.89, 17.11], [-1.25, 3.61, 17.11], [-1.25, 3.61, 20.46], [-6.25, 0.72, 20.45], [-0.02, 2.78, 23.7], [-1.24, 3.54, 23.87], [-0.02, 1.51, 36.02], [-0.02, 3.67, 34.78], [-0.02, 1.51, 33.22], [-0.02, 3.68, 31.78], [-0.02, 1.51, 30.31], [-0.01, 3.68, 28.81], [-0.02, 1.53, 27.31], [-0.01, 3.68, 25.77], [-4.19, 1.51, 36.02], [-4.19, -0.66, 34.78], [-4.19, 1.51, 33.22], [-4.19, -0.66, 31.78], [-4.19, 1.51, 30.31], [-4.19, -0.66, 28.84], [-4.2, 1.5, 27.39], [-4.12, -0.67, 25.98], [-2.1, -0.66, 36.02], [-2.1, 1.51, 34.78], [-2.1, -0.66, 33.22], [-2.1, 1.51, 31.78], [-2.1, -0.66, 30.31], [-2.09, 1.51, 28.84], [-2.08, -0.67, 27.39], [-2.17, 1.5, 25.98]], "relaxed_positions_A": [[-4.99, 1.44, 7.18], [-3.74, 0.72, 7.18], [-3.76, 0.71, 10.5], [-5.01, 1.44, 10.5], [-5.0, 1.44, 13.87], [-3.75, 0.72, 13.87], [-3.75, 0.72, 17.11], [-5.0, 1.44, 17.11], [-5.02, 1.43, 20.37], [-3.77, 0.71, 20.38], [-3.79, 0.66, 23.8], [-5.06, 1.39, 23.63], [-2.49, 1.44, 7.18], [-1.23, 0.72, 7.18], [-1.26, 0.71, 10.5], [-2.51, 1.44, 10.5], [-2.5, 1.44, 13.87], [-1.25, 0.72, 13.87], [-1.25, 0.72, 17.11], [-2.5, 1.44, 17.11], [-2.52, 1.43, 20.38], [-1.27, 0.71, 20.36], [-1.27, 0.67, 23.6], [-2.53, 1.38, 23.65], [-3.74, -0.72, 7.18], [-2.49, 2.89, 7.18], [-2.51, 2.88, 10.5], [-3.76, -0.73, 10.5], [-3.75, -0.72, 13.87], [-2.5, 2.89, 13.87], [-2.5, 2.89, 17.11], [-3.75, -0.72, 17.11], [-3.77, -0.74, 20.38], [-2.52, 2.88, 20.38], [-2.54, 2.83, 23.8], [-3.8, -0.79, 23.65], [-6.24, -0.72, 7.18], [-4.99, -1.44, 7.18], [-5.01, -1.45, 10.5], [-0.01, 1.44, 10.5], [0.0, 1.44, 13.87], [-5.0, -1.44, 13.87], [-5.0, -1.44, 17.11], [0.0, 1.44, 17.11], [-6.27, -0.74, 20.37], [-5.02, -1.46, 20.37], [-5.06, -1.5, 23.6], [-0.04, 1.38, 23.34], [-1.23, 3.61, 7.18], [-6.24, 0.72, 7.18], [-0.01, 2.88, 10.5], [-1.26, 3.6, 10.5], [-1.25, 3.61, 13.87], [0.0, 2.89, 13.87], [0.0, 2.89, 17.11], [-1.25, 3.61, 17.11], [-1.27, 3.6, 20.37], [-6.27, 0.71, 20.37], [-0.04, 2.8, 23.5], [-1.27, 3.55, 23.64], [-0.06, 1.58, 35.91], [-0.06, 3.74, 34.67], [-0.06, 1.58, 33.11], [-0.06, 3.75, 31.67], [-0.06, 1.59, 30.2], [-0.06, 3.77, 28.72], [-0.05, 1.61, 27.19], [-0.05, 3.78, 25.7], [-4.23, 1.58, 35.91], [-4.23, -0.59, 34.67], [-4.23, 1.58, 33.11], [-4.23, -0.59, 31.67], [-4.22, 1.58, 30.2], [-4.24, -0.58, 28.72], [-4.26, 1.57, 27.3], [-4.12, -0.6, 25.86], [-2.14, -0.59, 35.91], [-2.14, 1.58, 34.67], [-2.14, -0.59, 33.11], [-2.14, 1.58, 31.67], [-2.15, -0.58, 30.2], [-2.13, 1.59, 28.72], [-2.1, -0.6, 27.29], [-2.25, 1.57, 25.86]], "largest_force_eV_per_A": 0.029}, "run_times": ["structure search with the learned potential PET-MAD and D3 (84 atoms): 263 s on 16 vCPUs (AMD EPYC).", "r²SCAN+rVV10 potentials and edges of a bulk crystal in our DFT code (4 atoms): 3 s on 16 vCPUs (AMD EPYC).", "HSE06 band edges of a bulk crystal in our DFT code (4 atoms): 4 s on 16 vCPUs (AMD EPYC).", "r²SCAN+rVV10 relaxation of a slab in our DFT code, 6 runs (24 to 84 atoms): 34 to 872 s each on 16 vCPUs (Intel Xeon).", "r²SCAN+rVV10 single point of a slab in our DFT code, 5 runs (24 to 84 atoms): 29 to 173 s each on 16 vCPUs (Intel Xeon)."]}